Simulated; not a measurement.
{"formula": "BaAl2(P2O7)2", "space_group": "P-1", "property": "orbital make-up of the electronic states", "method": {"name": "r²SCAN, with Löwdin's projections of the states", "program": "our DFT code", "known_error": "In our tests on 61 crystals, our DFT code and VASP agreed within 0.05 eV on a centre and 1 point on a share nine times in ten, but another choice of orbitals often changes a share by 10 to 60% of itself, and typically moves a centre by 0.1 eV, or by 0.3 for an early metal's d and 0.7 for a metal's p."}, "notes": ["Our DFT code projects the states on free atoms' orbitals, made orthogonal by Löwdin's method, and our own script averages over energy, so counts and shares are approximate.", "A shell's centre is the mean energy of the middle 80% of its filled states, over all its element's atoms, and its marks are the means around their 10% and 90% points. Its count includes its share of the bonds, so a formally empty shell has one too.", "What a shell has below the lowest energy that is counted, as in the 2s bands of N, O and F, is left out, so its count can be short.", "Energies are from the valence-band top, and states are counted down to −12 eV, or −17 for Ba 5p. A shell may have gaps between its marks, so its centre is a mean and needn't be a level. Weight in a distant band can pull a mark far out, and the centre too.", "The shares of the highest filled and the lowest empty state are means over any states that are degenerate with them. Those within 0.3 eV can differ, since a flatter band nearby can outweigh that state.", "The empty d shell of Ba is projected on for the shares, and not for the counts.", "The d shell of Ba is wide enough to take in part of the neighbours' states, so its weight in the filled states can be too high.", "These states are calculated without spin–orbit coupling, which would split Ba 5p.", "The remaining notes are on the crystal's structure and ground state.", "The gap in r²SCAN is typically 20 to 30% too narrow, by our tests."], "caution": "Some of these results are doubtful; see the notes after them.", "structure": {"cell": {"a": 6.041, "b": 6.088, "c": 7.778, "alpha": 96.59, "beta": 102.3, "gamma": 104.67}, "sites": [["Ba", "1a", 0, 0, 0], ["Al", "2i", 0.3775, 0.6907, 0.2293], ["P", "2i", 0.1808, 0.4648, 0.8073], ["P", "2i", 0.4881, 0.2444, 0.3372], ["O", "2i", 0.0747, 0.6762, 0.2627], ["O", "2i", 0.2259, 0.6382, 0.9772], ["O", "2i", 0.2464, 0.6144, 0.6593], ["O", "2i", 0.3238, 0.3692, 0.2371], ["O", "2i", 0.3328, 0.3001, 0.8288], ["O", "2i", 0.4293, 0.0077, 0.2225], ["O", "2i", 0.4789, 0.2409, 0.5271]], "relaxed_in": "r²SCAN", "starting_structure": "a guess, made by putting other elements into another crystal's structure, and relaxing or resizing it with learned potentials"}, "values": {"filled_shells": {"Ba 5p": {"electrons_per_atom": 5.9, "centre_eV": -10.34, "lower_mark_eV": -10.5, "upper_mark_eV": -9.0}, "Al 3p": {"electrons_per_atom": 0.8, "centre_eV": -5.48, "lower_mark_eV": -8.0, "upper_mark_eV": -2.6}, "P 3p": {"electrons_per_atom": 1.1, "centre_eV": -5.42, "lower_mark_eV": -8.5, "upper_mark_eV": -2.3}, "O 2p": {"electrons_per_atom": 5.1, "centre_eV": -2.92, "lower_mark_eV": -7.0, "upper_mark_eV": -0.6}}, "shares_within_0.3_eV_of_the_valence_band_top_percent": {"O 2p": 98, "Ba 5d": 1, "the rest": 1}, "shares_within_0.3_eV_of_the_conduction_band_bottom_percent": {"Ba 5d": 34, "O 2p": 3, "Al 3p": 1, "P 3p": 1, "the rest": 60}, "shares_of_the_highest_filled_state_percent": {"O 2p": 99, "the rest": 1}, "shares_of_the_lowest_empty_state_percent": {"Ba 5d": 23, "O 2p": 2, "P 3p": 1, "the rest": 74}}, "ground_state": {"method": "r²SCAN", "program": "our DFT code", "energy_above_hull_meV_per_atom": 0, "magnetic_order": "none"}, "notes_on_the_results": {"notes": ["The highest energy at which Ba 5p holds most of the states is −10.25 eV, and the next band begins 0.15 eV above that.", "The rest of the states lies in shells that aren't named, such as most elements' outer s, or in no orbital, as between the atoms. At the conduction-band bottom it is so large that the named shells are a poor description. Most metals' empty p shells aren't projected on, so their neighbours' counts and shares take in part of that weight."]}, "run_times": {"this_property": ["Our DFT code, r²SCAN single point with density of states, 2 runs (21 atoms, 100 k-points, 800-point k-mesh for the density of states): 56 s each on 16 vCPUs (AMD EPYC).", "Of these, the runs added for the analysis of the shells (methods run: r²SCAN) used 15 vCPU-minutes.", "Of these, the runs added for the analysis of the band edges (methods run: r²SCAN) used 15 vCPU-minutes.", "A calculation may also rest on runs that weren't added for it."]}}